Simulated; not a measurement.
{"formula": "RbVPS5", "space_group": "C2/m", "property": "magnetic ground state among collinear orders", "method": {"name": "r²SCAN+rVV10", "program": "dft", "known_error": "On insulators without a U in our tests, it told rightly whether a magnet has a net moment or is an antiferromagnet in 124 of 135, missed measured ordered moments by 0.4 μB on average, and gave an order to 9 of 22 that really have none. Its competing phases and elements may have used any of our builds. Put on one zero, their energies agreed within 0.13 meV per atom in nine of ten, but about one magnetic run in fifty ended in another state."}, "notes": ["The moments are spins alone, and a site's is that within a sphere whose radius is about 0.4 of its atom's shortest bond.", "A label such as V1 counts that element's sites, in the structure's order."], "caution": "Some of these results are doubtful; see the notes after them.", "structure": {"cell": {"a": 17.978, "b": 6.886, "c": 15.413, "beta": 124.31}, "sites": [["Rb", "4i", 0.1617, 0, 0.3574], ["Rb", "4i", 0.1949, 0, 0.8539], ["V", "4g", 0, 0.2895, 0], ["V", "4h", 0, 0.2131, 0.5], ["P", "4i", 0.171, 0, 0.0938], ["P", "4i", 0.4234, 0, 0.5986], ["S", "4i", 0.0543, 0, 0.9414], ["S", "4i", 0.1121, 0, 0.591], ["S", "4i", 0.2879, 0, 0.111], ["S", "4i", 0.3233, 0, 0.6163], ["S", "4i", 0.3897, 0, 0.445], ["S", "4i", 0.4769, 0, 0.0918], ["S", "8j", -0.0056, 0.2601, 0.3425], ["S", "8j", 0.1486, 0.2397, 0.156]], "relaxed_in": "r²SCAN+rVV10", "starting_structure": "a guess, made by putting other elements into another crystal's structure, and relaxing or resizing it with learned potentials"}, "values": {"magnetic_order": "ferromagnetic", "kind_of_order_is_decided_in_this_method": false, "net_moment_μB_per_formula_unit": 1.0, "magnetisation_T": 0.059, "site_moments_μB": {"V1": 1.05, "V2": 1.04, "S2": -0.12, "S6": -0.13}, "list_of_orders": [{"order": "parallel spins", "energy_meV_per_magnetic_atom": 0}, {"order": "spins opposed in none of the V1–V1 pairs at 2.90 Å, none of the V2–V2 pairs at 3.95 Å, all of the V1–V2 pairs at 7.72 Å and all at 7.88 Å", "energy_meV_per_magnetic_atom": 0.3}, {"order": "spins opposed in none of the V1–V1 pairs at 2.90 Å, none of the V2–V2 pairs at 3.95 Å, half of the V1–V2 pairs at 7.72 Å and half at 7.88 Å", "energy_meV_per_magnetic_atom": 0.4}, {"order": "spins opposed in all of the V1–V1 pairs at 2.90 Å, none of the V2–V2 pairs at 3.95 Å, half of the V1–V2 pairs at 7.72 Å and half at 7.88 Å (0.4 to 1.0 μB on V)", "energy_meV_per_magnetic_atom": 50}]}, "ground_state": {"method": "r²SCAN+rVV10", "program": "dft", "energy_above_hull_meV_per_atom": 0}, "notes_on_the_results": {"notes": ["By their coarse meshes of k-points, the list's energies can be several meV off.", "The magnetic order is undecided, since the lowest states are too close to rank with confidence. One of them has opposed spins and no net moment, and the values are for another.", "This is the lowest state found from 23 collinear starts. The list's distances and energies, per V, are from rougher runs with fewer k-points, on the structure relaxed from parallel spins. With the full k-points, and relaxed only where that promised a gain, the best other state lies 0.3 meV per V higher. The list leaves out further states, from +6.6 up.", "Calculated moments can open a gap as narrow as this crystal's in one that is really a metal, as r²SCAN's do in TaSe₂, though a real gap may also be wider."]}}